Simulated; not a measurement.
{"series": "The size of an interstitial H in crystals with a gap, at the charge 0", "what_changes": "the host", "about": "These values are gathered from the members' own records, and the series may have further members that aren't given here. A pair of members is compared in the methods that have both. The methods disagree on it if two put it in opposite orders, each by more than any stated margin, and it's otherwise too close to tell if one is within that margin. Signs are counted likewise. A percentage is null where the mean size is within the margin. Agreement between methods doesn't show that they're right.", "quantities": [{"quantity": "the relaxation volume, in Å³", "methods_and_checks": ["Plane-wave PAW DFT, from supercells' stresses, with each method on its own lattice. Against measurements, and as a share of their mean size, HSE06 missed the volumes of 12 dopants in Si, Ge, GaAs and diamond by 20% on average, the pressure shifts of 16 levels in Si, Ge, GaAs and InP by 19%, and the traceless dipoles of 6 defects in Si and diamond by 26%, with every clear sign right. Most of those levels' shifts are largely the band's own. No other host was checked, and so no oxide or nitride."], "members": [{"member": "cuprite Cu2O", "HSE06": 2.6, "DD-r²SCAN": 2.1, "r²SCAN": 1.9, "HSEsol": 2.1}, {"member": "diamond", "HSE06": 4.9, "DD-r²SCAN": 4.9, "r²SCAN": 5.0, "HSEsol": 4.8}, {"member": "zinc-blende BAs", "HSE06": 8.7, "DD-r²SCAN": 8.7, "r²SCAN": 8.7}, {"member": "zinc-blende BN", "HSE06": 5.1, "DD-r²SCAN": 5.1, "r²SCAN": 5.2}], "agreement": {"margin": 0.7, "all methods": {"on_each_member's_sign": {"agree": 4, "disagree": 0}, "on_each_pair's_order": {"agree": 5, "disagree": 0, "too_close_to_tell": 1}}, "DD-r²SCAN against HSE06": {"on_each_member's_sign": {"agree": 4, "disagree": 0}, "on_each_pair's_order": {"agree": 5, "disagree": 0, "too_close_to_tell": 1}, "mean_difference": -0.125, "mean_absolute_difference_as_percent_of_the_mean_size": 2.3, "mean_absolute_difference_in_changes_between_members_as_percent_of_their_mean_size": 8.1}, "r²SCAN against HSE06": {"on_each_member's_sign": {"agree": 4, "disagree": 0}, "on_each_pair's_order": {"agree": 5, "disagree": 0, "too_close_to_tell": 1}, "mean_difference": -0.125, "mean_absolute_difference_as_percent_of_the_mean_size": 4.2, "mean_absolute_difference_in_changes_between_members_as_percent_of_their_mean_size": 13.5}, "HSEsol against HSE06": {"on_each_member's_sign": {"agree": 2, "disagree": 0}, "on_each_pair's_order": {"agree": 1, "disagree": 0}, "mean_difference": -0.3, "mean_absolute_difference_as_percent_of_the_mean_size": 8.0, "mean_absolute_difference_in_changes_between_members_as_percent_of_their_mean_size": 17.4}}}]}